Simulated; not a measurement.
{"material": "C2/m TaSb₂(001) on 6H SiC(0001)B", "family": "metals on semiconductors and insulators", "design": {"substrate": "SiC 6H", "film": "TaSb2", "fit": 1}, "method": "One abrupt interface between two stoichiometric slabs in vacuum, at 0 K, with the film strained to the substrate. Indices are on the axes of each space group's standard setting. Each crystal was relaxed beforehand in r²SCAN+rVV10 in VASP. The learned potential PET-MAD ranked its faces and endings, and with D3 chose the arrangement, and but for magnetic metals and some other magnets set the film's thinning and inner displacements and each slab's far face, which DFT holds as they are. r²SCAN+rVV10 in our DFT code (PAW, 480 eV, dipole correction) relaxed up to 6 Å on each side of the interface, and the same atoms of each slab alone, for up to three pairs of endings. The values are those of the pair with the highest work of separation less the cost of its two cuts, which is the potential's less what the bare slabs gain in DFT. Band edges are those of the unstrained bulk crystals in HSE06, plus any spin–orbit shift from r²SCAN in VASP, lined up by the atoms' potentials in each slab's middle, and followed to the interface along any field there.", "check_against_measurements": {"summary": "The barriers were compared with published measurements on 249 pairs, whatever face was measured and with a pair's two barriers related by its measured gap, and were 0.45 eV off for electrons and 0.53 for holes (root mean square), with the largest misses on wide gaps. Their differences between two substrates under one metal beat predicting none, though for electrons only narrowly without the gaps of over 5 eV, but those between two metals on one substrate didn't: they were 0.44 eV off against 0.38, though 70% of those measured at 0.2 eV or more had the right sign. The works were compared with those of 62 pairs, mostly from liquid drops on ceramics or glass and then raised by 28% (the median by which the solid metals' calculated surface energies exceed their liquids' measured surface tensions), and were 0.76 J/m² too high on average, most of all on nitrides, SiC and diamond, and their differences were worse than predicting none (1.04 against 0.54 J/m²). The dipole is unchecked. Where two metals' barriers were calculated to differ by 0.65 eV or more, the measured difference was typically a third of that, so a ranking of metals is the calculation's, and may not hold in real contacts. The 25 electron barriers that were calculated at 0.6 eV or less, with 1.5 eV or more for holes, were 0.5 eV too low on average. About a fifth of the library was added after this comparison: most of its magnets, ordered alloys and semimetals, every crystal of over 24 atoms, and those with Pr, Nd or a noble gas. Eleven electron barriers with those metals, seven of them Cr's, were then 0.77 eV off, or 0.43 without Cr on BN, which was 2.2 eV too low. Three more were stopped unfinished.", "properties": {"electron barrier": {"bar": "missed, with an error in a change of substrate of 0.63 eV, against a bar of 0.40 and 1.31 for predicting no change", "least_change_taken_as_resolved": "0.65 eV"}, "hole barrier": {"bar": "missed, with an error in a change of substrate of 0.80 eV, against a bar of 0.40 and 1.71 for predicting no change", "least_change_taken_as_resolved": "0.8 eV"}}, "failed": {"a barrier's change between two metals on one substrate": "an error of 0.44 eV, against a bar of 0.40 and 0.38 for predicting no change", "work of separation": "an error in a change of 1.04 J/m², against a bar of 0.45 and 0.54 for predicting no change"}}, "known_limit": "Against measurements of liquid metals on crystals with a gap, this method's works of separation did worse than predicting no change. They are those of ideal, clean faces, and can be many times the measured ones, above all on diamond, SiC and nitrides.", "warnings": ["Nothing tests how far the two crystals would react in time, or whether this interface could be grown. Other faces, endings or oxygen contents can give very different values."], "caution": "Some of these results are doubtful; see the notes after them.", "substrate": {"formula": "SiC", "space_group": "P6_3mc (6H)", "lattice_lengths_A": [3.074, 3.074, 15.086], "face": "(0001)B", "cells_in_the_ending": 4, "outer_planes_before_relaxing": "C₃, Si₄ at 0.6 Å, C₄ at 2.5 Å", "on_the_relaxed_bare_face": "each element's outermost atom lies at a depth of 0.0 Å for C and 0.5 Å for Si", "hse06_gap_eV": 2.91, "r2scan_rvv10_gap_without_spin_orbit_coupling_eV": 2.36, "spin_orbit_coupling_included": false, "bare_ionisation_energy_eV": 7.3, "bare_electron_affinity_eV": 4.39}, "film": {"formula": "TaSb2", "space_group": "C2/m", "lattice_lengths_A": [10.245, 3.672, 8.328], "face": "(001)", "cells_in_the_ending": 1, "outer_planes_before_relaxing": "Ta, Sb at 0.6 Å, Sb at 2.2 Å, Ta at 2.7 Å", "on_the_relaxed_bare_face": "each element's outermost atom lies at a depth of 0.0 Å for Sb and 0.1 Å for Ta", "note": "The lattice lengths are the unstrained crystal's, and the bare levels the strained film's.", "bare_work_function_eV": 3.83}, "fit": "5 cells of TaSb₂(001) on 12 of SiC(0001)B, with [150] along [1-100], in 98.2 Å² and 276 atoms; the film is strained by +4.0% and +0.5% in the plane and −1.6% along its normal", "values": {"electron_barrier_eV": 1.28, "hole_barrier_eV": 1.63, "work_of_separation_J_per_m2": 3.48, "shortest_distance_across_A": 2.14, "interface_dipole_eV": -1.84}, "standard_errors": {"electron_barrier_eV": 0.11, "hole_barrier_eV": 0.11, "interface_dipole_eV": 0.11}, "definitions": {"electron_barrier_eV": "The substrate's conduction edge less the Fermi level.", "hole_barrier_eV": "The Fermi level less the substrate's valence edge.", "work_of_separation_J_per_m2": "The energy to part the interface into two relaxed slabs, with the film still strained.", "shortest_distance_across_A": "The shortest distance between an atom of the substrate and one of the film.", "interface_dipole_eV": "How far joining raises the film's levels against the substrate's, from where a common vacuum level puts them.", "standard_errors": "Rough allowances for tied endings, a field in a slab, charge in r²SCAN's bands or a semimetal's gap on the k-mesh. They aren't statistical, and leave out the method's own error."}, "search": ["the learned potential PET-MAD, with D3's dispersion, relaxed 126 placings of 9 pairs of endings, and has a work of separation of 3.51 J/m² for this one", "SiC(0001)B is made neutral by a partly filled outer plane, and ends, before relaxing and in 4 cells of its face, in C₃, Si₄ at 0.6 Å, C₄ at 2.5 Å", "TaSb₂ ends, before relaxing and in one cell of its face, in Ta, Sb at 0.6 Å, Sb at 2.2 Å, Ta at 2.7 Å"], "other_endings": ["in the same DFT with SiC ending in Si, C₄ at 1.9 Å, Si₄ at 2.5 Å, which ranks 0.48 J/m² behind: electron barrier 1.71 eV, hole barrier 1.21 eV, dipole −0.94 eV and work of separation 2.89 J/m², with a bare ionisation energy of 5.98 eV for SiC and Ta–C nearest across (its joined cell's furthest atom, of Si, moved 2.82 Å; less sure, for a field in a slab, states deep in a bare slab's gap, a rearranged joined cell and a rearranged bare slab)", "in the same DFT with SiC ending in Si, C₄ at 1.9 Å, Si₄ at 2.5 Å, which ranks 0.71 J/m² behind: electron barrier 1.66 eV, hole barrier 1.25 eV, dipole −0.77 eV and work of separation 2.70 J/m², with a bare ionisation energy of 5.85 eV for SiC and Ta–C nearest across (its joined cell's furthest atom, of Si, moved 2.82 Å; less sure, for a field in a slab, states deep in a bare slab's gap, a rearranged joined cell and a rearranged bare slab)"], "bonding": "shortest distance across 2.14 Å (Ta–C, the film's atom first); contacts within 1.17 times their covalent radii and 0.7 Å of both atoms' shortest: Ta–C 11.2 per nm² at 2.14–2.50 Å, Ta–Si 7.1 per nm² at 2.70–2.86 Å", "structure": {"cell_A": [[0.0, 10.65, 0.0], [-9.223, -5.325, 0.0], [0.0, 0.0, 50.4]], "symbols": "C Si Si Si Si C C C C Si Si Si Si C C C C Si Si Si Si C C C C Si Si Si Si C C C C Si Si Si Si C C C C Si Si Si Si C C C C Si Si Si Si C C C C Si Si Si Si C C C C Si Si Si Si C C C C Si Si Si Si C C C C Si Si Si Si C C C C Si Si Si Si C C C C Si Si Si Si C C C C Si Si Si Si C C C C Si Si Si Si C C C C Si Si Si Si C C C C Si Si Si Si C C C C Si Si Si Si C C C C Si Si Si Si C C C C Si Si Si Si C C C C Si Si Si Si C C C C Si Si Si Si C C C C Si Si Si Si C C C C Si Si Si Si C C C C Si Si Si Si C C C C Si Si Si Si C C C C Si Si Si Si C C C Sb Sb Ta Sb Sb Ta Sb Sb Ta Sb Sb Ta Sb Sb Ta Sb Sb Ta Sb Sb Ta Sb Sb Ta Sb Sb Ta Sb Sb Ta Sb Sb Ta Sb Sb Ta Sb Sb Ta Sb Sb Ta Sb Sb Ta Sb Sb Ta Sb Sb Ta Sb Sb Ta Sb Sb Ta Sb Sb Ta", "substrate_atoms": 216, "positions_from_the_learned_potential_A": [[-1.54, 4.44, 7.37], [-1.54, 0.89, 8.01], [-3.02, 3.59, 8.26], [-4.61, 0.82, 8.26], [-6.21, 3.59, 8.26], [-4.61, 4.45, 8.72], [-3.06, 1.77, 8.72], [-7.69, 4.44, 9.08], [-6.16, 1.77, 8.72], [-4.61, 4.44, 10.69], [-3.07, 1.77, 10.69], [-7.69, 4.44, 10.86], [-6.16, 1.77, 10.69], [-6.17, 0.01, 11.34], [-7.69, 2.64, 11.34], [-3.06, 0.01, 11.34], [-4.61, 2.66, 11.29], [-6.15, 0.0, 13.24], [-7.69, 2.66, 13.24], [-3.07, 0.0, 13.24], [-4.61, 2.66, 13.24], [-4.61, 4.44, 13.87], [-3.07, 1.77, 13.87], [-7.69, 4.44, 13.87], [-6.15, 1.77, 13.87], [-4.61, 4.44, 15.75], [-3.07, 1.77, 15.75], [-7.69, 4.44, 15.75], [-6.15, 1.77, 15.75], [-1.54, 0.89, 16.38], [-3.07, 3.55, 16.38], [-4.61, 0.89, 16.38], [-6.15, 3.55, 16.38], [-1.54, 0.89, 18.26], [-3.07, 3.55, 18.26], [-4.61, 0.89, 18.26], [-6.15, 3.55, 18.26], [-6.15, 0.0, 18.89], [-7.69, 2.66, 18.89], [-3.07, 0.0, 18.89], [-4.61, 2.66, 18.89], [-6.15, 0.0, 20.78], [-7.69, 2.66, 20.78], [-3.07, 0.0, 20.78], [-4.61, 2.66, 20.78], [-1.54, 0.89, 21.41], [-3.07, 3.55, 21.41], [-4.61, 0.89, 21.41], [-6.15, 3.55, 21.41], [-1.54, 0.89, 23.29], [-3.07, 3.55, 23.29], [-4.61, 0.89, 23.29], [-6.15, 3.55, 23.29], [-4.61, 4.43, 23.91], [-3.07, 1.78, 23.92], [-7.69, 4.44, 23.94], [-6.15, 1.78, 23.94], [-4.61, 4.42, 25.79], [-3.07, 1.77, 25.8], [-7.67, 4.43, 25.84], [-6.16, 1.78, 25.83], [-6.15, -0.01, 26.39], [-7.69, 2.66, 26.49], [-3.07, -0.02, 26.29], [-4.61, 2.65, 26.47], [-6.15, -0.17, 28.27], [-7.77, 2.65, 28.42], [-2.96, -0.25, 28.13], [-4.6, 2.37, 28.35], [-3.04, 1.46, 28.9], [-7.44, 4.44, 29.06], [-6.21, 1.57, 28.98], [-4.61, -0.89, 7.37], [-4.61, 6.21, 8.01], [-6.09, -1.74, 8.26], [-7.69, 6.14, 8.26], [-0.06, 3.59, 8.26], [-7.69, -0.87, 8.72], [-6.14, 7.09, 8.72], [-1.54, 4.44, 9.08], [-0.01, 1.77, 8.72], [-7.69, -0.88, 10.69], [-6.14, 7.09, 10.69], [-1.54, 4.44, 10.86], [-0.01, 1.77, 10.69], [-0.02, 0.01, 11.34], [-1.54, 2.64, 11.34], [-6.13, 5.33, 11.34], [-7.69, -2.66, 11.29], [0.0, 0.0, 13.24], [-1.54, 2.66, 13.24], [-6.15, 5.32, 13.24], [-7.69, -2.66, 13.24], [-7.69, -0.89, 13.87], [-6.15, 7.1, 13.87], [-1.54, 4.44, 13.87], [-0.0, 1.77, 13.87], [-7.69, -0.89, 15.75], [-6.15, 7.1, 15.75], [-1.54, 4.44, 15.75], [-0.0, 1.77, 15.75], [-4.61, 6.21, 16.38], [-6.15, -1.77, 16.38], [-7.69, -4.44, 16.38], [-0.0, 3.55, 16.38], [-4.61, 6.21, 18.26], [-6.15, -1.77, 18.26], [-7.69, -4.44, 18.26], [-0.0, 3.55, 18.26], [0.0, 0.0, 18.89], [-1.54, 2.66, 18.89], [-6.15, 5.32, 18.89], [-7.69, -2.66, 18.89], [0.0, 0.0, 20.78], [-1.54, 2.66, 20.78], [-6.15, 5.32, 20.78], [-7.69, -2.66, 20.78], [-4.61, 6.21, 21.41], [-6.15, -1.77, 21.41], [-7.69, -4.44, 21.41], [-0.0, 3.55, 21.41], [-4.61, 6.21, 23.29], [-6.15, -1.77, 23.29], [-7.69, -4.44, 23.29], [-0.0, 3.55, 23.29], [-7.69, -0.88, 23.91], [-6.15, 7.1, 23.92], [-1.53, 4.43, 23.94], [-0.0, 1.77, 23.94], [-7.7, -0.87, 25.79], [-6.15, -3.55, 25.8], [-1.54, 4.43, 25.83], [-0.0, 1.79, 25.84], [-9.2, -5.31, 26.52], [-1.54, 2.65, 26.49], [-6.13, 5.31, 26.4], [-7.69, -2.63, 26.4], [-9.06, -5.23, 28.46], [-1.59, 2.6, 28.41], [-5.91, 5.33, 28.28], [-7.57, -2.46, 28.28], [-6.19, -3.57, 28.93], [-1.74, 4.49, 28.97], [-9.1, -3.34, 29.07], [-7.69, 4.44, 7.37], [-7.69, 0.89, 8.01], [-9.16, 3.59, 8.26], [-1.54, 6.14, 8.26], [-3.13, -1.74, 8.26], [-1.54, -0.87, 8.72], [-9.21, 1.77, 8.72], [-4.61, -0.89, 9.08], [-3.09, 7.09, 8.72], [-1.54, -0.88, 10.69], [-9.22, 1.77, 10.69], [-4.61, -0.89, 10.86], [-3.08, 7.1, 10.69], [-3.09, 5.34, 11.34], [-4.61, 7.97, 11.34], [-9.21, 0.01, 11.34], [-1.54, 7.99, 11.29], [-3.07, 5.32, 13.24], [-4.61, -2.66, 13.24], [-0.0, 5.32, 13.24], [-1.54, 7.99, 13.24], [-1.54, 9.76, 13.87], [-0.0, 7.1, 13.87], [-4.61, -0.89, 13.87], [-3.07, 7.1, 13.87], [-1.54, 9.76, 15.75], [-0.0, 7.1, 15.75], [-4.61, -0.89, 15.75], [-3.07, 7.1, 15.75], [-7.69, 0.89, 16.38], [-0.0, 8.87, 16.38], [-1.54, 6.21, 16.38], [-3.07, -1.77, 16.38], [-7.69, 0.89, 18.26], [-0.0, 8.87, 18.26], [-1.54, 6.21, 18.26], [-3.07, -1.77, 18.26], [-3.07, 5.32, 18.89], [-4.61, -2.66, 18.89], [-0.0, 5.32, 18.89], [-1.54, 7.99, 18.89], [-3.07, 5.32, 20.78], [-4.61, -2.66, 20.78], [-0.0, 5.32, 20.78], [-1.54, 7.99, 20.78], [-7.69, 0.89, 21.41], [-0.0, 8.87, 21.41], [-1.54, 6.21, 21.41], [-3.07, -1.77, 21.41], [-7.69, 0.89, 23.29], [-0.0, 8.87, 23.29], [-1.54, 6.21, 23.29], [-3.07, -1.77, 23.29], [-1.52, 9.77, 23.89], [-9.22, 1.77, 23.92], [-4.62, -0.89, 23.9], [-3.08, 7.1, 23.9], [-1.51, 9.78, 25.75], [-9.22, 1.78, 25.8], [-4.62, -0.91, 25.77], [-3.1, 7.1, 25.77], [-3.08, 5.32, 26.39], [-4.63, 7.97, 26.43], [-0.01, 5.33, 26.47], [-1.55, 8.0, 26.3], [-3.22, 5.4, 28.26], [-4.65, 7.96, 28.37], [-0.26, 5.49, 28.35], [-1.7, 8.21, 28.13], [-0.25, 7.29, 28.91], [-4.55, -0.93, 28.85], [-3.09, 7.17, 28.85], [-7.54, -2.22, 43.03], [-4.7, -2.7, 42.45], [-6.46, -1.6, 40.42], [-3.83, -0.06, 39.92], [-4.91, 7.8, 38.31], [-7.83, -2.36, 37.76], [-4.03, -0.16, 35.79], [-6.46, -1.61, 35.32], [-6.34, -3.65, 33.31], [-3.66, -2.1, 32.56], [-6.61, -1.58, 31.33], [-4.17, 0.23, 30.6], [-2.01, -1.15, 43.03], [-8.39, 3.69, 42.45], [-0.93, -0.53, 40.42], [-7.52, -4.32, 39.92], [-8.6, 3.54, 38.31], [-2.29, -1.29, 37.76], [-7.72, -4.42, 35.79], [-0.92, 10.11, 35.32], [-0.83, 8.08, 33.3], [-7.42, 4.31, 32.77], [-1.28, -0.74, 31.02], [-7.52, -4.34, 30.58], [-5.7, 5.24, 43.03], [-2.86, 4.75, 42.45], [-4.62, 5.86, 40.42], [-1.99, 7.39, 39.92], [-3.07, 4.61, 38.31], [-5.98, 5.1, 37.76], [-2.19, 7.3, 35.79], [-4.61, 5.85, 35.32], [-4.54, 3.82, 33.41], [-1.79, 5.25, 32.88], [-4.68, 5.72, 31.33], [-1.89, 6.94, 30.61], [-0.16, 6.3, 43.03], [-6.55, 0.49, 42.45], [-8.31, 1.6, 40.42], [-5.68, 3.13, 39.92], [-6.76, 0.35, 38.31], [-0.45, 6.16, 37.76], [-5.88, 3.04, 35.79], [-8.3, 1.59, 35.32], [-8.19, -0.51, 33.41], [-5.58, 1.16, 32.88], [-8.35, 1.47, 31.39], [-5.94, 3.13, 30.57], [-3.85, 2.04, 43.03], [-1.01, 1.56, 42.45], [-2.77, 2.66, 40.42], [-0.14, 4.2, 39.92], [-1.22, 1.41, 38.31], [-4.14, 1.9, 37.76], [-0.34, 4.1, 35.79], [-2.77, 2.65, 35.32], [-2.65, 0.58, 33.3], [-9.21, -3.25, 32.77], [-2.91, 2.7, 31.39], [-0.26, 3.94, 30.57]], "relaxed_positions_A": [[-1.54, 4.44, 7.37], [-1.54, 0.89, 8.01], [-3.02, 3.59, 8.26], [-4.61, 0.82, 8.26], [-6.21, 3.59, 8.26], [-4.61, 4.45, 8.72], [-3.06, 1.77, 8.72], [-7.69, 4.44, 9.08], [-6.16, 1.77, 8.72], [-4.61, 4.44, 10.69], [-3.07, 1.77, 10.69], [-7.69, 4.44, 10.86], [-6.16, 1.77, 10.69], [-6.17, 0.01, 11.34], [-7.69, 2.64, 11.34], [-3.06, 0.01, 11.34], [-4.61, 2.66, 11.29], [-6.15, 0.0, 13.24], [-7.69, 2.66, 13.24], [-3.07, 0.0, 13.24], [-4.61, 2.66, 13.24], [-4.61, 4.44, 13.87], [-3.07, 1.77, 13.87], [-7.69, 4.44, 13.87], [-6.15, 1.77, 13.87], [-4.61, 4.44, 15.75], [-3.07, 1.77, 15.75], [-7.69, 4.44, 15.75], [-6.15, 1.77, 15.75], [-1.54, 0.89, 16.38], [-3.07, 3.55, 16.38], [-4.61, 0.89, 16.38], [-6.15, 3.55, 16.38], [-1.54, 0.89, 18.26], [-3.07, 3.55, 18.26], [-4.61, 0.89, 18.26], [-6.15, 3.55, 18.26], [-6.15, 0.0, 18.89], [-7.69, 2.66, 18.89], [-3.07, 0.0, 18.89], [-4.61, 2.66, 18.89], [-6.15, 0.0, 20.78], [-7.69, 2.66, 20.78], [-3.07, 0.0, 20.78], [-4.61, 2.66, 20.78], [-1.54, 0.89, 21.41], [-3.07, 3.55, 21.41], [-4.61, 0.89, 21.41], [-6.15, 3.55, 21.41], [-1.54, 0.89, 23.29], [-3.07, 3.55, 23.29], [-4.61, 0.89, 23.29], [-6.15, 3.55, 23.29], [-4.61, 4.43, 23.91], [-3.07, 1.78, 23.92], [-7.69, 4.44, 23.94], [-6.15, 1.78, 23.93], [-4.6, 4.43, 25.8], [-3.07, 1.77, 25.81], [-7.67, 4.43, 25.85], [-6.15, 1.78, 25.84], [-6.14, -0.01, 26.39], [-7.69, 2.66, 26.49], [-3.06, -0.03, 26.29], [-4.61, 2.66, 26.47], [-6.12, -0.15, 28.28], [-7.76, 2.64, 28.42], [-2.96, -0.2, 28.13], [-4.61, 2.39, 28.39], [-3.03, 1.47, 28.91], [-7.45, 4.44, 29.06], [-6.22, 1.59, 28.97], [-4.61, -0.89, 7.37], [-4.61, 6.21, 8.01], [-6.09, -1.74, 8.26], [-7.69, 6.14, 8.26], [-0.06, 3.59, 8.26], [-7.69, -0.87, 8.72], [-6.14, 7.09, 8.72], [-1.54, 4.44, 9.08], [-0.01, 1.77, 8.72], [-7.69, -0.88, 10.69], [-6.14, 7.09, 10.69], [-1.54, 4.44, 10.86], [-0.01, 1.77, 10.69], [-0.02, 0.01, 11.34], [-1.54, 2.64, 11.34], [-6.13, 5.33, 11.34], [-7.69, -2.66, 11.29], [0.0, 0.0, 13.24], [-1.54, 2.66, 13.24], [-6.15, 5.32, 13.24], [-7.69, -2.66, 13.24], [-7.69, -0.89, 13.87], [-6.15, 7.1, 13.87], [-1.54, 4.44, 13.87], [0.0, 1.77, 13.87], [-7.69, -0.89, 15.75], [-6.15, 7.1, 15.75], [-1.54, 4.44, 15.75], [0.0, 1.77, 15.75], [-4.61, 6.21, 16.38], [-6.15, -1.77, 16.38], [-7.69, -4.44, 16.38], [0.0, 3.55, 16.38], [-4.61, 6.21, 18.26], [-6.15, -1.77, 18.26], [-7.69, -4.44, 18.26], [0.0, 3.55, 18.26], [0.0, 0.0, 18.89], [-1.54, 2.66, 18.89], [-6.15, 5.32, 18.89], [-7.69, -2.66, 18.89], [0.0, 0.0, 20.78], [-1.54, 2.66, 20.78], [-6.15, 5.32, 20.78], [-7.69, -2.66, 20.78], [-4.61, 6.21, 21.41], [-6.15, -1.77, 21.41], [-7.69, -4.44, 21.41], [0.0, 3.55, 21.41], [-4.61, 6.21, 23.29], [-6.15, -1.77, 23.29], [-7.69, -4.44, 23.29], [0.0, 3.55, 23.29], [-7.69, -0.88, 23.91], [-6.15, 7.1, 23.91], [-1.53, 4.43, 23.93], [-0.0, 1.77, 23.94], [-7.69, -0.87, 25.8], [-6.15, -3.55, 25.81], [-1.54, 4.43, 25.84], [0.0, 1.79, 25.85], [-9.2, -5.31, 26.52], [-1.54, 2.66, 26.49], [-6.12, 5.32, 26.41], [-7.68, -2.64, 26.41], [-9.09, -5.25, 28.47], [-1.6, 2.61, 28.42], [-5.91, 5.33, 28.29], [-7.56, -2.47, 28.29], [-6.18, -3.57, 28.97], [-1.73, 4.47, 28.98], [-9.11, -3.35, 29.06], [-7.69, 4.44, 7.37], [-7.69, 0.89, 8.01], [-9.16, 3.59, 8.26], [-1.54, 6.14, 8.26], [-3.13, -1.74, 8.26], [-1.54, -0.87, 8.72], [-9.21, 1.77, 8.72], [-4.61, -0.89, 9.08], [-3.09, 7.09, 8.72], [-1.54, -0.88, 10.69], [-9.22, 1.77, 10.69], [-4.61, -0.89, 10.86], [-3.08, 7.1, 10.69], [-3.09, 5.34, 11.34], [-4.61, 7.97, 11.34], [-9.21, 0.01, 11.34], [-1.54, 7.99, 11.29], [-3.07, 5.32, 13.24], [-4.61, -2.66, 13.24], [0.0, 5.32, 13.24], [-1.54, 7.99, 13.24], [-1.54, 9.76, 13.87], [0.0, 7.1, 13.87], [-4.61, -0.89, 13.87], [-3.07, 7.1, 13.87], [-1.54, 9.76, 15.75], [0.0, 7.1, 15.75], [-4.61, -0.89, 15.75], [-3.07, 7.1, 15.75], [-7.69, 0.89, 16.38], [0.0, 8.87, 16.38], [-1.54, 6.21, 16.38], [-3.07, -1.77, 16.38], [-7.69, 0.89, 18.26], [0.0, 8.87, 18.26], [-1.54, 6.21, 18.26], [-3.07, -1.77, 18.26], [-3.07, 5.32, 18.89], [-4.61, -2.66, 18.89], [0.0, 5.32, 18.89], [-1.54, 7.99, 18.89], [-3.07, 5.32, 20.78], [-4.61, -2.66, 20.78], [0.0, 5.32, 20.78], [-1.54, 7.99, 20.78], [-7.69, 0.89, 21.41], [0.0, 8.87, 21.41], [-1.54, 6.21, 21.41], [-3.07, -1.77, 21.41], [-7.69, 0.89, 23.29], [0.0, 8.87, 23.29], [-1.54, 6.21, 23.29], [-3.07, -1.77, 23.29], [-1.52, 9.77, 23.88], [-9.22, 1.77, 23.92], [-4.62, -0.89, 23.9], [-3.08, 7.1, 23.9], [-1.51, 9.78, 25.74], [-9.22, 1.78, 25.81], [-4.62, -0.91, 25.78], [-3.1, 7.11, 25.78], [-3.08, 5.33, 26.39], [-4.63, 7.98, 26.44], [-0.0, 5.33, 26.47], [-1.55, 8.02, 26.29], [-3.2, 5.42, 28.28], [-4.64, 7.97, 28.4], [-0.23, 5.47, 28.38], [-1.66, 8.19, 28.13], [-0.24, 7.3, 28.91], [-4.52, -0.92, 28.86], [-3.06, 7.19, 28.85], [-7.56, -2.24, 43.09], [-4.72, -2.72, 42.51], [-6.48, -1.62, 40.47], [-3.85, -0.08, 39.98], [-4.93, 7.79, 38.37], [-7.84, -2.38, 37.82], [-4.05, -0.18, 35.85], [-6.48, -1.63, 35.38], [-6.36, -3.67, 33.37], [-3.68, -2.12, 32.62], [-6.62, -1.59, 31.37], [-4.14, 0.19, 30.66], [-2.03, -1.17, 43.09], [-8.41, 3.67, 42.51], [-0.95, -0.55, 40.47], [-7.54, -4.34, 39.98], [-8.62, 3.53, 38.37], [-2.31, -1.31, 37.82], [-7.74, -4.44, 35.85], [-0.94, 10.09, 35.38], [-0.84, 8.05, 33.36], [-7.41, 4.33, 32.82], [-1.33, -0.77, 31.06], [-7.5, -4.33, 30.58], [-5.72, 5.22, 43.09], [-2.88, 4.73, 42.51], [-4.64, 5.84, 40.47], [-2.01, 7.37, 39.98], [-3.09, 4.59, 38.37], [-6.0, 5.08, 37.82], [-2.2, 7.28, 35.85], [-4.63, 5.83, 35.38], [-4.54, 3.81, 33.46], [-1.79, 5.25, 32.9], [-4.69, 5.71, 31.37], [-1.91, 6.96, 30.65], [-0.18, 6.28, 43.09], [-6.57, 0.47, 42.51], [-8.33, 1.58, 40.47], [-5.7, 3.11, 39.98], [-6.78, 0.33, 38.37], [-0.47, 6.14, 37.82], [-5.89, 3.02, 35.85], [-8.32, 1.57, 35.38], [-8.19, -0.51, 33.46], [-5.57, 1.16, 32.9], [-8.39, 1.43, 31.4], [-5.99, 3.13, 30.59], [-3.87, 2.02, 43.09], [-1.03, 1.54, 42.51], [-2.79, 2.64, 40.47], [-0.16, 4.18, 39.98], [-1.24, 1.4, 38.37], [-4.16, 1.88, 37.82], [-0.36, 4.08, 35.85], [-2.79, 2.63, 35.38], [-2.67, 0.57, 33.35], [-9.19, -3.26, 32.81], [-2.97, 2.68, 31.41], [-0.28, 3.91, 30.6]], "largest_force_eV_per_A": 0.05}, "notes_on_the_results": {"warnings": ["The slab of SiC carries a field, by which its levels are put 0.71 eV higher at the interface than in its middle. The values are less sure for that.", "Alone, the slab of SiC has states deep in its gap, as a face that isn't fully reconstructed does. Its bare levels, the dipole and the work may therefore be far from a real surface's, and so may the line-up where the crystals hardly bond.", "TaSb₂ has few states at its Fermi level, which its faces, strain or doping can therefore move, and it's calculated without spin–orbit coupling."]}, "run_times": ["structure search with the learned potential PET-MAD and D3 (276 atoms): 1,608 s on 16 vCPUs (AMD EPYC).", "r²SCAN+rVV10 potentials and edges of a bulk crystal in our DFT code (12 atoms): 10 s on 16 vCPUs (AMD EPYC).", "HSE06 band edges of a bulk crystal in our DFT code (12 atoms): 13 s on 16 vCPUs (Intel Xeon).", "r²SCAN+rVV10 relaxation of a slab in our DFT code, 7 runs (60 to 276 atoms): 172 to 2,770 s each on 16 vCPUs (Intel Xeon).", "r²SCAN+rVV10 single point of a slab in our DFT code, 3 runs (276 atoms): 359 to 465 s each on 60 vCPUs (AMD EPYC).", "r²SCAN+rVV10 single point of a slab in our DFT code, 4 runs (60 to 216 atoms): 116 to 654 s each on 16 vCPUs (AMD EPYC, Intel Xeon)."]}